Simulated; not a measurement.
{"series": "Diffusion of Sb along grain boundaries of Rh (fcc)", "what_changes": "the boundary", "about": "These values are gathered from the members' own records, and the series may have further members that aren't given here. A pair of members is compared in the methods that have both. The methods disagree on it if two put it in opposite orders, each by more than any stated margin, and it's otherwise too close to tell if one is within that margin. Signs are counted likewise. A percentage is null where the mean size is within the margin. Agreement between methods doesn't show that they're right.", "quantities": [{"quantity": "activation energy in the easiest direction, in eV", "methods_and_checks": ["r²SCAN forms and saddles in the DFT code, from a learned potential's search, with the other methods as single points on those structures, scaled to their own lattices. They're at 0 K, with one defect in a small periodic cell. Each activation energy counts from the lowest state in its own cell, so a boundary that binds the mover can have a higher one than the crystal and still carry more. H, B, C, N and O were made to travel only as interstitials. This sort missed its lab check, of activation energies in metals. Differences between guests in one metal were off by 0.41 eV, or 148% of their measured size. Differences between metals' self-diffusion were off by 0.50 eV, or 54% of their measured size. Most guests' measurements are of the triple product, which includes segregation, and were compared with the route's top over the guest in the perfect crystal. The median of three of our higher-energy boundaries stood for a polycrystal. Each was taken in its easiest direction, though a real polycrystal needs the harder ones too."], "members": [{"member": "Σ11 (113)[1-10] symmetric tilt boundary", "r²SCAN": 2.21, "PBEsol": 2.46, "RPBE": 2.04}, {"member": "Σ5 (210)[001] symmetric tilt boundary", "r²SCAN": 1.98, "PBEsol": 2.12, "RPBE": 1.82}, {"member": "Σ5 (310)[001] symmetric tilt boundary", "note": "For Sb as an interstitial, or on a site beside an interstitial Rh atom, at the boundary: its highest hop along [001] moves 7 atoms at once, by 9.7 Å in all, in a cell only 9.7 Å wide, so its barrier may depend on that width.", "r²SCAN": 1.58, "PBEsol": 1.72, "RPBE": 1.46}], "agreement": {"margin": 0.05, "all methods": {"on_each_member's_sign": {"agree": 3, "disagree": 0}, "on_each_pair's_order": {"agree": 3, "disagree": 0}}, "PBEsol against r²SCAN": {"on_each_member's_sign": {"agree": 3, "disagree": 0}, "on_each_pair's_order": {"agree": 3, "disagree": 0}, "mean_difference": 0.177, "mean_absolute_difference_as_percent_of_the_mean_size": 9.2, "mean_absolute_difference_in_changes_between_members_as_percent_of_their_mean_size": 17.5}, "RPBE against r²SCAN": {"on_each_member's_sign": {"agree": 3, "disagree": 0}, "on_each_pair's_order": {"agree": 3, "disagree": 0}, "mean_difference": -0.15, "mean_absolute_difference_as_percent_of_the_mean_size": 7.8, "mean_absolute_difference_in_changes_between_members_as_percent_of_their_mean_size": 7.9}}}, {"quantity": "segregation energy of the lowest state, in eV (negative where it's bound)", "methods_and_checks": ["r²SCAN forms and saddles in the DFT code, from a learned potential's search, with the other methods as single points on those structures, scaled to their own lattices. They're at 0 K, with one defect in a small periodic cell. Each activation energy counts from the lowest state in its own cell, so a boundary that binds the mover can have a higher one than the crystal and still carry more. H, B, C, N and O were made to travel only as interstitials. This sort missed its lab check, of activation energies in metals. Differences between guests in one metal were off by 0.41 eV, or 148% of their measured size. Differences between metals' self-diffusion were off by 0.50 eV, or 54% of their measured size. Most guests' measurements are of the triple product, which includes segregation, and were compared with the route's top over the guest in the perfect crystal. The median of three of our higher-energy boundaries stood for a polycrystal. Each was taken in its easiest direction, though a real polycrystal needs the harder ones too."], "members": [{"member": "Σ11 (113)[1-10] symmetric tilt boundary", "r²SCAN": -0.31, "PBEsol": -0.35, "RPBE": -0.3}, {"member": "Σ5 (210)[001] symmetric tilt boundary", "r²SCAN": -0.76, "PBEsol": -0.8, "RPBE": -0.71}, {"member": "Σ5 (310)[001] symmetric tilt boundary", "note": "For Sb as an interstitial, or on a site beside an interstitial Rh atom, at the boundary: its highest hop along [001] moves 7 atoms at once, by 9.7 Å in all, in a cell only 9.7 Å wide, so its barrier may depend on that width.", "r²SCAN": -0.66, "PBEsol": -0.72, "RPBE": -0.63}], "agreement": {"margin": 0.05, "all methods": {"on_each_member's_sign": {"agree": 3, "disagree": 0}, "on_each_pair's_order": {"agree": 3, "disagree": 0}}, "PBEsol against r²SCAN": {"on_each_member's_sign": {"agree": 3, "disagree": 0}, "on_each_pair's_order": {"agree": 3, "disagree": 0}, "mean_difference": -0.0467, "mean_absolute_difference_as_percent_of_the_mean_size": 8.1, "mean_absolute_difference_in_changes_between_members_as_percent_of_their_mean_size": 4.4}, "RPBE against r²SCAN": {"on_each_member's_sign": {"agree": 3, "disagree": 0}, "on_each_pair's_order": {"agree": 3, "disagree": 0}, "mean_difference": 0.03, "mean_absolute_difference_as_percent_of_the_mean_size": 5.2, "mean_absolute_difference_in_changes_between_members_as_percent_of_their_mean_size": 8.9}}}, {"quantity": "activation energy in the easiest direction less the perfect crystal's, in eV", "methods_and_checks": ["r²SCAN forms and saddles in the DFT code, from a learned potential's search, with the other methods as single points on those structures, scaled to their own lattices. They're at 0 K, with one defect in a small periodic cell. Each activation energy counts from the lowest state in its own cell, so a boundary that binds the mover can have a higher one than the crystal and still carry more. H, B, C, N and O were made to travel only as interstitials. This sort missed its lab check, of activation energies in metals. Differences between guests in one metal were off by 0.41 eV, or 148% of their measured size. Differences between metals' self-diffusion were off by 0.50 eV, or 54% of their measured size. Most guests' measurements are of the triple product, which includes segregation, and were compared with the route's top over the guest in the perfect crystal. The median of three of our higher-energy boundaries stood for a polycrystal. Each was taken in its easiest direction, though a real polycrystal needs the harder ones too."], "members": [{"member": "Σ11 (113)[1-10] symmetric tilt boundary", "r²SCAN": -1.15, "PBEsol": -1.24, "RPBE": -1.07}, {"member": "Σ5 (210)[001] symmetric tilt boundary", "r²SCAN": -1.38, "PBEsol": -1.58, "RPBE": -1.3}, {"member": "Σ5 (310)[001] symmetric tilt boundary", "note": "For Sb as an interstitial, or on a site beside an interstitial Rh atom, at the boundary: its highest hop along [001] moves 7 atoms at once, by 9.7 Å in all, in a cell only 9.7 Å wide, so its barrier may depend on that width.", "r²SCAN": -1.77, "PBEsol": -1.97, "RPBE": -1.65}], "agreement": {"margin": 0.05, "all methods": {"on_each_member's_sign": {"agree": 3, "disagree": 0}, "on_each_pair's_order": {"agree": 3, "disagree": 0}}, "PBEsol against r²SCAN": {"on_each_member's_sign": {"agree": 3, "disagree": 0}, "on_each_pair's_order": {"agree": 3, "disagree": 0}, "mean_difference": -0.163, "mean_absolute_difference_as_percent_of_the_mean_size": 11.4, "mean_absolute_difference_in_changes_between_members_as_percent_of_their_mean_size": 17.7}, "RPBE against r²SCAN": {"on_each_member's_sign": {"agree": 3, "disagree": 0}, "on_each_pair's_order": {"agree": 3, "disagree": 0}, "mean_difference": 0.0933, "mean_absolute_difference_as_percent_of_the_mean_size": 6.5, "mean_absolute_difference_in_changes_between_members_as_percent_of_their_mean_size": 6.5}}}, {"quantity": "activation energy of that mover's dilute flux in the easiest direction less the perfect crystal's, in eV (with the segregation energy counted)", "methods_and_checks": ["r²SCAN forms and saddles in the DFT code, from a learned potential's search, with the other methods as single points on those structures, scaled to their own lattices. They're at 0 K, with one defect in a small periodic cell. Each activation energy counts from the lowest state in its own cell, so a boundary that binds the mover can have a higher one than the crystal and still carry more. H, B, C, N and O were made to travel only as interstitials. This sort missed its lab check, of activation energies in metals. Differences between guests in one metal were off by 0.41 eV, or 148% of their measured size. Differences between metals' self-diffusion were off by 0.50 eV, or 54% of their measured size. Most guests' measurements are of the triple product, which includes segregation, and were compared with the route's top over the guest in the perfect crystal. The median of three of our higher-energy boundaries stood for a polycrystal. Each was taken in its easiest direction, though a real polycrystal needs the harder ones too."], "members": [{"member": "Σ11 (113)[1-10] symmetric tilt boundary", "r²SCAN": -1.46, "PBEsol": -1.59, "RPBE": -1.37}, {"member": "Σ5 (210)[001] symmetric tilt boundary", "r²SCAN": -2.13, "PBEsol": -2.37, "RPBE": -2.01}, {"member": "Σ5 (310)[001] symmetric tilt boundary", "note": "For Sb as an interstitial, or on a site beside an interstitial Rh atom, at the boundary: its highest hop along [001] moves 7 atoms at once, by 9.7 Å in all, in a cell only 9.7 Å wide, so its barrier may depend on that width.", "r²SCAN": -2.44, "PBEsol": -2.7, "RPBE": -2.29}], "agreement": {"margin": 0.05, "all methods": {"on_each_member's_sign": {"agree": 3, "disagree": 0}, "on_each_pair's_order": {"agree": 3, "disagree": 0}}, "PBEsol against r²SCAN": {"on_each_member's_sign": {"agree": 3, "disagree": 0}, "on_each_pair's_order": {"agree": 3, "disagree": 0}, "mean_difference": -0.21, "mean_absolute_difference_as_percent_of_the_mean_size": 10.4, "mean_absolute_difference_in_changes_between_members_as_percent_of_their_mean_size": 13.3}, "RPBE against r²SCAN": {"on_each_member's_sign": {"agree": 3, "disagree": 0}, "on_each_pair's_order": {"agree": 3, "disagree": 0}, "mean_difference": 0.12, "mean_absolute_difference_as_percent_of_the_mean_size": 6.0, "mean_absolute_difference_in_changes_between_members_as_percent_of_their_mean_size": 6.1}}}]}